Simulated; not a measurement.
{"formula": "Pm2TeS2", "space_group": "P-3m1", "property": "orbital make-up of the electronic states", "method": {"name": "r²SCAN+rVV10, with Löwdin's projections of the states", "program": "our DFT code", "known_error": "In our tests on 61 crystals, our DFT code and VASP agreed within 0.05 eV on a centre and 1 point on a share nine times in ten, but another choice of orbitals often changes a share by 10 to 60% of itself, and typically moves a centre by 0.1 eV, or by 0.3 for an early metal's d and 0.7 for a metal's p."}, "notes": ["Our DFT code projects the states on free atoms' orbitals, made orthogonal by Löwdin's method, and our own script averages over energy, so counts and shares are approximate.", "A shell's centre is the mean energy of the middle 80% of its filled states, over all its element's atoms, and its marks are the means around their 10% and 90% points. Its count includes its share of the bonds, so a formally empty shell has one too.", "Energies are from the valence-band top, and states are counted down to −17 eV. A shell may have gaps between its marks, so its centre is a mean and needn't be a level. Weight in a distant band can pull a mark far out, and the centre too.", "The shares of the highest filled and the lowest empty state are means over any states that are degenerate with them. Those within 0.3 eV can differ, since a flatter band nearby can outweigh that state.", "The rest of the states lies in shells that aren't named, such as most elements' outer s, or in no orbital, as between the atoms. Most metals' empty p shells aren't projected on, so their neighbours' counts and shares take in part of that weight.", "The d shell of Pm is wide enough to take in part of the neighbours' states, so its weight in the filled states can be too high.", "These states are calculated without spin–orbit coupling, which would split Te 5p.", "The remaining notes are on the crystal's structure and ground state.", "Pm is calculated as trivalent, with its 4f electrons held in the core, so their moment and levels are left out. Its PAW file is pslibrary's, regenerated with an added f projector that was set by agreement with VASP.", "The gap in r²SCAN+rVV10 is typically 20 to 30% too narrow, by our tests.", "The ground state's values with spin–orbit coupling are our DFT code's without it, plus the changes that VASP finds in r²SCAN, since our DFT code can't add it with our PAW files that hold 4f electrons in the core."], "values": {"filled_shells": {"Pm 5d": {"electrons_per_atom": 1.8, "centre_eV": null, "lower_mark_eV": null, "upper_mark_eV": -1.1}, "Te 5s": {"electrons_per_atom": 1.7, "centre_eV": -10.15, "lower_mark_eV": -10.2, "upper_mark_eV": -9.9}, "Te 5p": {"electrons_per_atom": 4.7, "centre_eV": -1.63, "lower_mark_eV": -3.2, "upper_mark_eV": -0.7}, "S 3p": {"electrons_per_atom": 4.7, "centre_eV": -2.47, "lower_mark_eV": -3.6, "upper_mark_eV": -1.0}}, "shares_within_0.3_eV_of_the_valence_band_top_percent": {"S 3p": 47, "Te 5p": 45, "Pm 5d": 5, "the rest": 2}, "shares_within_0.3_eV_of_the_conduction_band_bottom_percent": {"Pm 5d": 88, "S 3p": 4, "Te 5s": 1, "Te 5p": 1, "the rest": 6}, "shares_of_the_highest_filled_state_percent": {"S 3p": 58, "Te 5p": 37, "Pm 5d": 3, "the rest": 2}, "shares_of_the_lowest_empty_state_percent": {"Pm 5d": 90, "S 3p": 2, "Te 5s": 2, "the rest": 5}}, "structure": {"cell": {"a": 4.592, "c": 7.71}, "sites": [["Pm", "2d", "1/3", "2/3", 0.2665], ["Te", "1a", 0, 0, 0], ["S", "2d", "1/3", "2/3", 0.6351]], "relaxed_in": "r²SCAN+rVV10", "starting_structure": "a guess, made by putting other elements into another crystal's structure, and relaxing or resizing it with learned potentials"}, "ground_state": {"method": "r²SCAN+rVV10", "program": "our DFT code", "energy_above_hull_meV_per_atom": 4, "magnetic_order_without_4f_moments": "none"}, "notes_on_the_results": {"notes": ["Part of Pm 5d lies far down, among the s bands, which pull its lower mark down to −10.3 eV, and can pull its centre too, which comes out at −3.18 eV, so neither is given as a value."]}, "run_times": {"this_property": ["Our DFT code, r²SCAN+rVV10 single point with density of states (5 atoms, 196 k-points, 1,568-point k-mesh for the density of states): 8 s on 16 vCPUs (Intel Xeon)."]}}